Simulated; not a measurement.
{"material": "P6₃/mmc CuS(0001) on P2₁/c BaO₂H₂(001)", "family": "metals on semiconductors and insulators", "design": {"substrate": "BaO2H2", "film": "CuS", "fit": 1}, "method": "One abrupt interface between two stoichiometric slabs in vacuum, at 0 K, with the film strained to the substrate. Indices are on the axes of each space group's standard setting. Each crystal was relaxed beforehand in r²SCAN+rVV10 in VASP. The learned potential PET-MAD ranked its faces and endings, and with D3 chose the arrangement, and but for magnetic metals and some other magnets set the film's thinning and inner displacements and each slab's far face, which DFT holds as they are. r²SCAN+rVV10 in our DFT code (PAW, 480 eV, dipole correction) relaxed up to 6 Å on each side of the interface, and the same atoms of each slab alone, for up to three pairs of endings. The values are those of the pair whose joined cell has the lowest energy in that DFT, once their unlike far faces are allowed for. The joined cells have the same atoms, and what one far face costs more than another is taken from single points of the same method, on slabs as wide as one repeat of the ending, which have those far faces, as the potential relaxed them, under the same top. Band edges are those of the unstrained bulk crystals in HSE06, plus any spin–orbit shift, lined up by the atoms' potentials in each slab's middle, and followed to the interface along any field there. The spin–orbit shifts of BaO₂H₂ are from r²SCAN in VASP.", "check_against_measurements": {"summary": "The barriers were compared with published measurements on 249 pairs, whatever face was measured and with a pair's two barriers related by its measured gap, and were 0.45 eV off for electrons and 0.53 for holes (root mean square), with the largest misses on wide gaps. Their differences between two substrates under one metal beat predicting none, though for electrons only narrowly without the gaps of over 5 eV, but those between two metals on one substrate didn't: they were 0.44 eV off against 0.38, though 70% of those measured at 0.2 eV or more had the right sign. The works were compared with those of 62 pairs, mostly from liquid drops on ceramics or glass and then raised by 28% (the median by which the solid metals' calculated surface energies exceed their liquids' measured surface tensions), and were 0.76 J/m² too high on average, most of all on nitrides, SiC and diamond, and their differences were worse than predicting none (1.04 against 0.54 J/m²). The dipole is unchecked. Where two metals' barriers were calculated to differ by 0.65 eV or more, the measured difference was typically a third of that, so a ranking of metals is the calculation's, and may not hold in real contacts. The 25 electron barriers that were calculated at 0.6 eV or less, with 1.5 eV or more for holes, were 0.5 eV too low on average. About a fifth of the library was added after this comparison: most of its magnets, ordered alloys and semimetals, every crystal of over 24 atoms, and those with Pr, Nd or a noble gas. Eleven electron barriers with those metals, seven of them Cr's, were then 0.77 eV off, or 0.43 without Cr on BN, which was 2.2 eV too low. Three more were stopped unfinished.", "properties": {"electron barrier": {"bar": "missed, with an error in a change of substrate of 0.63 eV, against a bar of 0.40 and 1.31 for predicting no change", "least_change_taken_as_resolved": "0.65 eV"}, "hole barrier": {"bar": "missed, with an error in a change of substrate of 0.80 eV, against a bar of 0.40 and 1.71 for predicting no change", "least_change_taken_as_resolved": "0.8 eV"}}, "failed": {"a barrier's change between two metals on one substrate": "an error of 0.44 eV, against a bar of 0.40 and 0.38 for predicting no change", "work of separation": "an error in a change of 1.04 J/m², against a bar of 0.45 and 0.54 for predicting no change"}}, "known_limit": "Against measurements of liquid metals on crystals with a gap, this method's works of separation did worse than predicting no change. They are those of ideal, clean faces, and can be many times the measured ones, above all on diamond, SiC and nitrides.", "warnings": ["Only those faces of BaO₂H₂ that have small cells were tried, so it may have one of lower energy.", "Nothing tests how far the two crystals would react in time, or whether this interface could be grown. Other faces, endings or oxygen contents can give very different values."], "caution": "Some of these results are doubtful; see the notes after them.", "substrate": {"formula": "BaO2H2", "space_group": "P2_1/c", "lattice_lengths_A": [6.698, 7.79, 10.963], "face": "(001)", "cells_in_the_ending": 1, "outer_planes_before_relaxing": "BaO, BaO₂H₃ at 0.7 Å, O at 0.9 Å, H at 1.5 Å", "on_the_relaxed_bare_face": "each element's outermost atom lies at a depth of 0.0 Å for H, 0.6 Å for O and 0.9 Å for Ba", "hse06_gap_eV": 6.48, "r2scan_rvv10_gap_without_spin_orbit_coupling_eV": 5.38, "spin_orbit_coupling_included": true, "bare_ionisation_energy_eV": 5.9, "bare_electron_affinity_eV": -0.58}, "film": {"formula": "CuS", "space_group": "P6_3/mmc", "lattice_lengths_A": [3.755, 3.755, 16.253], "face": "(0001)", "cells_in_the_ending": 1, "outer_planes_before_relaxing": "CuS, Cu at 2.3 Å", "on_the_relaxed_bare_face": "each element's outermost atom lies at a depth of 0.0 Å for S and 0.0 Å for Cu", "note": "The lattice lengths are the unstrained crystal's, and the bare levels the strained film's.", "bare_work_function_eV": 5.77}, "fit": "4 cells of CuS(0001) on 1 of BaO₂H₂(001), with [1-100] along [100], in 52.2 Å² and 128 atoms; the film is strained by +3.7% and +3.0% in the plane and −1.5% along its normal", "values": {"electron_barrier_eV": 5.3, "hole_barrier_eV": 1.18, "work_of_separation_J_per_m2": 0.6, "shortest_distance_across_A": 1.94, "interface_dipole_eV": 1.06}, "standard_errors": {}, "definitions": {"electron_barrier_eV": "The substrate's conduction edge less the Fermi level.", "hole_barrier_eV": "The Fermi level less the substrate's valence edge.", "work_of_separation_J_per_m2": "The energy to part the interface into two relaxed slabs, with the film still strained.", "shortest_distance_across_A": "The shortest distance between an atom of the substrate and one of the film.", "interface_dipole_eV": "How far joining raises the film's levels against the substrate's, from where a common vacuum level puts them."}, "search": ["the learned potential PET-MAD, with D3's dispersion, relaxed 32 placings of 2 pairs of endings, and has a work of separation of 0.72 J/m² for this one", "BaO₂H₂ ends, before relaxing and in one cell of its face, in BaO, BaO₂H₃ at 0.7 Å, O at 0.9 Å, H at 1.5 Å", "CuS ends, before relaxing and in one cell of its face, in CuS, Cu at 2.3 Å"], "other_endings": null, "bonding": "shortest distance across 1.94 Å (Cu–O, the film's atom first); contacts within 1.17 times their covalent radii and 0.7 Å of both atoms' shortest: Cu–O 1.9 per nm² at 1.94 Å, Cu–Ba 5.7 per nm² at 3.43–3.95 Å, S–Ba 3.8 per nm² at 3.44–3.52 Å", "structure": {"cell_A": [[6.698, 0.0, 0.0], [0.0, 7.79, 0.0], [0.0, 0.0, 46.08]], "symbols": "Ba O H O H O Ba H O H H O H Ba O H O H O Ba Ba O H O H O Ba H O H H O H Ba O H O H O Ba Ba O H O H O Ba H O H H O H Ba O H O H O Ba Ba O H O H O Ba H O H H O H Ba O H O H O Ba Cu S S Cu Cu S Cu S S Cu Cu S Cu S S Cu Cu S Cu S S Cu Cu S Cu S S Cu Cu S Cu S S Cu Cu S Cu S S Cu Cu S Cu S S Cu Cu S", "substrate_atoms": 80, "positions_from_the_learned_potential_A": [[0.3, 3.86, 6.63], [5.08, 5.3, 7.08], [2.41, 5.72, 6.89], [2.83, 3.45, 6.89], [3.63, 4.01, 6.8], [1.81, 6.32, 7.35], [3.43, 0.97, 7.26], [4.5, 5.84, 7.63], [5.99, 1.44, 7.18], [0.14, 1.23, 7.61], [3.02, 6.61, 8.53], [3.84, 6.79, 9.05], [5.29, 2.0, 8.96], [6.56, 6.75, 9.12], [1.49, 1.17, 9.1], [6.12, 3.7, 9.27], [0.35, 3.96, 9.29], [1.09, 2.04, 9.2], [4.64, 2.25, 9.64], [2.96, 4.28, 9.79], [3.24, 0.4, 11.17], [1.5, 6.21, 11.33], [5.09, 6.04, 11.68], [5.85, 0.05, 11.69], [0.06, 7.48, 11.71], [4.71, 5.15, 11.81], [6.33, 2.77, 11.82], [0.91, 5.74, 11.94], [2.3, 2.83, 12.03], [3.12, 2.74, 12.58], [6.0, 5.05, 13.01], [0.12, 4.96, 13.56], [1.51, 2.05, 13.65], [2.79, 5.03, 13.77], [4.41, 2.64, 13.78], [2.36, 0.31, 13.88], [3.27, 7.74, 13.9], [4.03, 1.75, 13.91], [0.91, 1.57, 14.25], [5.88, 7.4, 14.47], [6.19, 3.5, 15.74], [4.46, 5.47, 15.96], [1.34, 5.64, 16.3], [2.09, 3.85, 16.31], [3.0, 4.21, 16.33], [0.96, 6.54, 16.43], [2.58, 1.13, 16.44], [3.85, 5.94, 16.56], [5.25, 1.07, 16.65], [6.06, 1.15, 17.21], [2.25, 6.64, 17.63], [3.06, 6.72, 18.18], [4.46, 1.85, 18.27], [5.73, 6.66, 18.39], [0.66, 1.25, 18.41], [5.31, 3.58, 18.5], [6.22, 3.94, 18.53], [0.28, 2.15, 18.53], [3.84, 2.34, 18.83], [2.11, 4.29, 19.14], [2.42, 0.4, 20.47], [0.67, 6.24, 20.44], [4.24, 5.96, 21.0], [5.07, 0.13, 20.9], [5.97, 7.53, 20.86], [3.82, 5.1, 21.16], [5.51, 2.87, 21.19], [0.19, 5.88, 21.22], [1.45, 2.82, 21.22], [2.17, 2.61, 21.86], [5.25, 5.12, 22.43], [6.15, 5.28, 22.77], [0.85, 1.78, 23.29], [1.93, 4.79, 23.16], [3.49, 2.47, 22.87], [1.99, 7.79, 23.77], [2.47, 7.3, 23.09], [3.46, 2.24, 23.81], [6.65, 1.85, 23.62], [5.05, 7.55, 23.54], [0.89, 7.59, 39.45], [5.35, 7.59, 39.33], [5.35, 7.61, 37.14], [6.45, 1.76, 36.5], [0.89, 7.62, 34.21], [6.48, 1.77, 34.21], [6.47, 1.77, 31.9], [5.36, 7.61, 31.25], [5.37, 7.61, 29.14], [0.9, 7.61, 28.44], [6.57, 1.86, 25.62], [0.85, 7.6, 26.19], [0.89, 3.7, 39.45], [5.35, 3.7, 39.33], [5.35, 3.71, 37.14], [6.45, 5.66, 36.5], [0.89, 3.72, 34.21], [6.48, 5.67, 34.21], [6.47, 5.66, 31.9], [5.36, 3.72, 31.25], [5.37, 3.71, 29.14], [0.91, 3.71, 28.47], [6.49, 5.64, 26.26], [0.97, 3.74, 26.23], [4.24, 1.75, 39.45], [2.0, 1.75, 39.33], [2.0, 1.77, 37.14], [3.1, 3.71, 36.5], [4.24, 1.77, 34.21], [3.13, 3.72, 34.21], [3.12, 3.72, 31.9], [2.01, 1.77, 31.25], [2.01, 1.76, 29.14], [4.25, 1.76, 28.46], [3.21, 3.65, 26.31], [4.32, 1.72, 26.2], [4.24, 5.65, 39.45], [2.0, 5.65, 39.33], [2.0, 5.66, 37.14], [3.1, 7.61, 36.5], [4.24, 5.67, 34.21], [3.13, 7.62, 34.21], [3.12, 7.61, 31.9], [2.01, 5.66, 31.25], [2.02, 5.66, 29.15], [4.26, 5.66, 28.45], [3.09, 7.61, 26.36], [4.23, 5.64, 26.17]], "relaxed_positions_A": [[0.3, 3.86, 6.63], [5.08, 5.3, 7.08], [2.41, 5.72, 6.89], [2.83, 3.45, 6.89], [3.63, 4.01, 6.8], [1.81, 6.32, 7.35], [3.43, 0.97, 7.26], [4.5, 5.84, 7.63], [5.99, 1.44, 7.18], [0.14, 1.23, 7.61], [3.02, 6.61, 8.53], [3.84, 6.79, 9.05], [5.29, 2.0, 8.96], [6.56, 6.75, 9.12], [1.49, 1.17, 9.1], [6.12, 3.7, 9.27], [0.35, 3.96, 9.29], [1.09, 2.04, 9.2], [4.64, 2.25, 9.64], [2.96, 4.28, 9.79], [3.24, 0.4, 11.17], [1.5, 6.21, 11.33], [5.09, 6.04, 11.68], [5.85, 0.05, 11.69], [0.06, 7.48, 11.71], [4.71, 5.15, 11.81], [6.33, 2.77, 11.82], [0.91, 5.74, 11.94], [2.3, 2.83, 12.03], [3.12, 2.74, 12.58], [6.0, 5.05, 13.01], [0.12, 4.96, 13.56], [1.51, 2.05, 13.65], [2.79, 5.03, 13.77], [4.41, 2.64, 13.78], [2.36, 0.31, 13.88], [3.27, 7.74, 13.9], [4.03, 1.75, 13.91], [0.91, 1.57, 14.25], [5.88, 7.4, 14.47], [6.19, 3.5, 15.74], [4.46, 5.47, 15.96], [1.34, 5.64, 16.3], [2.09, 3.85, 16.31], [3.0, 4.21, 16.33], [0.96, 6.54, 16.43], [2.58, 1.13, 16.44], [3.85, 5.94, 16.56], [5.25, 1.07, 16.65], [6.06, 1.15, 17.21], [2.25, 6.64, 17.63], [3.06, 6.72, 18.18], [4.46, 1.85, 18.27], [5.73, 6.66, 18.39], [0.66, 1.25, 18.41], [5.31, 3.58, 18.5], [6.22, 3.94, 18.53], [0.28, 2.15, 18.53], [3.86, 2.32, 18.88], [2.12, 4.27, 19.08], [2.43, 0.38, 20.4], [0.69, 6.18, 20.54], [4.29, 5.98, 20.97], [5.12, 0.12, 20.9], [6.01, 7.52, 20.86], [3.85, 5.13, 21.12], [5.52, 2.9, 21.13], [0.11, 5.84, 21.25], [1.47, 2.81, 21.23], [2.22, 2.6, 21.84], [5.21, 5.08, 22.54], [6.1, 5.25, 22.9], [0.93, 1.93, 23.28], [1.94, 4.85, 23.01], [3.55, 2.51, 22.88], [1.93, 7.93, 23.63], [2.52, 7.36, 23.14], [3.47, 2.26, 23.81], [6.74, 1.8, 23.65], [5.06, 7.59, 23.47], [0.87, 7.59, 39.48], [5.33, 7.59, 39.35], [5.32, 7.61, 37.17], [6.42, 1.76, 36.52], [0.86, 7.62, 34.23], [6.45, 1.77, 34.23], [6.44, 1.77, 31.92], [5.33, 7.61, 31.27], [5.34, 7.61, 29.17], [0.89, 7.61, 28.47], [6.56, 1.87, 25.59], [0.84, 7.6, 26.21], [0.87, 3.7, 39.48], [5.33, 3.7, 39.35], [5.32, 3.71, 37.17], [6.42, 5.66, 36.52], [0.86, 3.72, 34.23], [6.45, 5.67, 34.23], [6.44, 5.66, 31.92], [5.33, 3.72, 31.27], [5.35, 3.72, 29.17], [0.9, 3.72, 28.48], [6.46, 5.65, 26.2], [0.96, 3.78, 26.22], [4.22, 1.75, 39.48], [1.98, 1.75, 39.35], [1.97, 1.77, 37.17], [3.07, 3.71, 36.52], [4.21, 1.77, 34.23], [3.1, 3.72, 34.23], [3.09, 3.72, 31.92], [1.98, 1.77, 31.27], [1.99, 1.77, 29.17], [4.24, 1.76, 28.49], [3.19, 3.67, 26.26], [4.32, 1.74, 26.22], [4.22, 5.65, 39.48], [1.98, 5.65, 39.35], [1.97, 5.66, 37.17], [3.07, 7.61, 36.52], [4.21, 5.67, 34.23], [3.1, 7.62, 34.23], [3.09, 7.61, 31.92], [1.98, 5.66, 31.27], [1.99, 5.67, 29.17], [4.23, 5.66, 28.48], [3.06, 7.65, 26.26], [4.2, 5.68, 26.2]], "largest_force_eV_per_A": 0.038}, "notes_on_the_results": {"warnings": ["Alone, the slab of BaO₂H₂ has rearranged, moving an atom of H by 2.3 Å. Its bare levels are that slab's, and the work is measured against it.", "The comparison with measurements ranked the pairs of endings by their works of separation less the learned potential's costs of cutting their faces, and wasn't repeated with this ranking."], "why_null": "Values of other_endings that aren't known to be sound are left out."}, "run_times": ["structure search with the learned potential PET-MAD and D3 (128 atoms): 508 s on 16 vCPUs (AMD EPYC).", "r²SCAN+rVV10 potentials and edges of a bulk crystal in our DFT code (40 atoms): 20 s on 16 vCPUs (AMD EPYC).", "HSE06 band edges of a bulk crystal in our DFT code (40 atoms): 34 s on 60 vCPUs (Intel Xeon).", "r²SCAN+rVV10 relaxation of a slab in our DFT code, 5 runs (48 to 128 atoms): 42 to 906 s each on 16 vCPUs (AMD EPYC, Intel Xeon).", "r²SCAN+rVV10 single point of a slab in our DFT code, 5 runs (48 to 128 atoms): 50 to 387 s each on 16 vCPUs (AMD EPYC, Intel Xeon).", "r²SCAN+rVV10 single points of two or three slabs that differ in their far faces, for the ranking, in our DFT code (12 to 24 atoms): 82 s on 16 vCPUs (Intel Xeon).", "HSE06 band edges of BaO₂H₂, at listed points and over the zone, in our DFT code (40 atoms): 31 s on 16 vCPUs (AMD EPYC)."]}